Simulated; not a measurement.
{"material": "Fm-3m Pt(100) on Cmcm SnSe(010)", "family": "metals on semiconductors and insulators", "design": {"substrate": "SnSe Cmcm", "film": "Pt", "fit": 1}, "method": "One abrupt interface between two stoichiometric slabs in vacuum, at 0 K, with the film strained to the substrate. Indices are on the axes of each space group's standard setting. Each crystal was relaxed beforehand in r²SCAN+rVV10 in VASP. The learned potential PET-MAD ranked its faces and endings, and with D3 chose the arrangement, and but for magnetic metals and some other magnets set the film's thinning and inner displacements and each slab's far face, which DFT holds as they are. r²SCAN+rVV10 in our DFT code (PAW, 480 eV, dipole correction) relaxed up to 6 Å on each side of the interface, and the same atoms of each slab alone, for up to three pairs of endings. The values are those of the pair with the highest work of separation less the cost of its two cuts, which is the potential's less what the bare slabs gain in DFT. Band edges are those of the unstrained bulk crystals in HSE06, plus any spin–orbit shift from r²SCAN in VASP, lined up by the atoms' potentials in each slab's middle, and followed to the interface along any field there.", "check_against_measurements": {"summary": "The barriers were compared with published measurements on 249 pairs, whatever face was measured and with a pair's two barriers related by its measured gap, and were 0.45 eV off for electrons and 0.53 for holes (root mean square), with the largest misses on wide gaps. Their differences between two substrates under one metal beat predicting none, though for electrons only narrowly without the gaps of over 5 eV, but those between two metals on one substrate didn't: they were 0.44 eV off against 0.38, though 70% of those measured at 0.2 eV or more had the right sign. The works were compared with those of 62 pairs, mostly from liquid drops on ceramics or glass and then raised by 28% (the median by which the solid metals' calculated surface energies exceed their liquids' measured surface tensions), and were 0.76 J/m² too high on average, most of all on nitrides, SiC and diamond, and their differences were worse than predicting none (1.04 against 0.54 J/m²). The dipole is unchecked. Where two metals' barriers were calculated to differ by 0.65 eV or more, the measured difference was typically a third of that, so a ranking of metals is the calculation's, and may not hold in real contacts. The 25 electron barriers that were calculated at 0.6 eV or less, with 1.5 eV or more for holes, were 0.5 eV too low on average. About a fifth of the library was added after this comparison: most of its magnets, ordered alloys and semimetals, every crystal of over 24 atoms, and those with Pr, Nd or a noble gas. Eleven electron barriers with those metals, seven of them Cr's, were then 0.77 eV off, or 0.43 without Cr on BN, which was 2.2 eV too low. Three more were stopped unfinished.", "properties": {"electron barrier": {"bar": "missed, with an error in a change of substrate of 0.63 eV, against a bar of 0.40 and 1.31 for predicting no change", "least_change_taken_as_resolved": "0.65 eV"}, "hole barrier": {"bar": "missed, with an error in a change of substrate of 0.80 eV, against a bar of 0.40 and 1.71 for predicting no change", "least_change_taken_as_resolved": "0.8 eV"}}, "failed": {"a barrier's change between two metals on one substrate": "an error of 0.44 eV, against a bar of 0.40 and 0.38 for predicting no change", "work of separation": "an error in a change of 1.04 J/m², against a bar of 0.45 and 0.54 for predicting no change"}}, "known_limit": "Against measurements of liquid metals on crystals with a gap, this method's works of separation did worse than predicting no change. They are those of ideal, clean faces, and can be many times the measured ones, above all on diamond, SiC and nitrides. Our DFT code often warns that a k-mesh, which is shifted off Γ, lacks the crystal's symmetry. For 107 bulk crystals with that warning, the HSE06 gaps were within 0.1 eV of VASP's. Its effect on the slabs is untested.", "warnings": ["Nothing tests how far the two crystals would react in time, or whether this interface could be grown. Other faces, endings or oxygen contents can give very different values."], "caution": "Some of these results are doubtful; see the notes after them.", "substrate": {"formula": "SnSe", "space_group": "Cmcm", "lattice_lengths_A": [4.255, 11.738, 4.228], "face": "(010)", "cells_in_the_ending": 1, "outer_planes_before_relaxing": "SnSe, SnSe at 2.8 Å", "on_the_relaxed_bare_face": "each element's outermost atom lies at a depth of 0.0 Å for Sn and 0.3 Å for Se", "hse06_gap_eV": 0.49, "r2scan_rvv10_gap_without_spin_orbit_coupling_eV": 0.32, "spin_orbit_coupling_included": true, "bare_ionisation_energy_eV": 4.45, "bare_electron_affinity_eV": 3.96}, "film": {"formula": "Pt", "space_group": "Fm-3m", "lattice_lengths_A": [3.935, 3.935, 3.935], "face": "(100)", "cells_in_the_ending": 1, "outer_planes_before_relaxing": "Pt, Pt at 2.0 Å", "note": "The lattice lengths are the unstrained crystal's, and the bare levels the strained film's.", "bare_work_function_eV": 5.81}, "fit": "9 cells of Pt(100) on 4 of SnSe(010), with [01-1] along [001], in 72.0 Å² and 118 atoms; the film is strained by +1.9% and +1.3% in the plane and −2.7% along its normal", "values": {"electron_barrier_eV": 0.08, "hole_barrier_eV": 0.41, "work_of_separation_J_per_m2": 2.03, "shortest_distance_across_A": 2.51, "interface_dipole_eV": 1.76}, "standard_errors": {"electron_barrier_eV": 0.2, "hole_barrier_eV": 0.2, "interface_dipole_eV": 0.2}, "definitions": {"electron_barrier_eV": "The substrate's conduction edge less the Fermi level.", "hole_barrier_eV": "The Fermi level less the substrate's valence edge.", "work_of_separation_J_per_m2": "The energy to part the interface into two relaxed slabs, with the film still strained.", "shortest_distance_across_A": "The shortest distance between an atom of the substrate and one of the film.", "interface_dipole_eV": "How far joining raises the film's levels against the substrate's, from where a common vacuum level puts them.", "standard_errors": "Rough allowances for tied endings, a field in a slab, charge in r²SCAN's bands or a semimetal's gap on the k-mesh. They aren't statistical, and leave out the method's own error."}, "search": ["the learned potential PET-MAD, with D3's dispersion, relaxed 32 placings, and has a work of separation of 1.99 J/m² for this one", "SnSe ends, before relaxing and in one cell of its face, in SnSe, SnSe at 2.8 Å"], "other_endings": [], "bonding": "shortest distance across 2.51 Å (Pt–Se, the film's atom first); contacts within 1.17 times their covalent radii and 0.7 Å of both atoms' shortest: Pt–Se 5.6 per nm² at 2.51–2.58 Å, Pt–Sn 12.5 per nm² at 2.53–2.72 Å", "structure": {"cell_A": [[8.457, 0.0, 0.0], [0.0, 8.51, 0.0], [0.0, 0.0, 46.08]], "symbols": "Sn Se Se Sn Sn Se Se Sn Sn Se Se Sn Sn Se Se Sn Sn Se Se Sn Sn Se Se Sn Sn Se Se Sn Sn Se Se Sn Sn Se Se Sn Sn Se Se Sn Sn Se Se Sn Sn Se Se Sn Sn Se Se Sn Sn Se Se Sn Sn Se Se Sn Sn Se Se Sn Pt Pt Pt Pt Pt Pt Pt Pt Pt Pt Pt Pt Pt Pt Pt Pt Pt Pt Pt Pt Pt Pt Pt Pt Pt Pt Pt Pt Pt Pt Pt Pt Pt Pt Pt Pt Pt Pt Pt Pt Pt Pt Pt Pt Pt Pt Pt Pt Pt Pt Pt Pt Pt Pt", "substrate_atoms": 64, "positions_from_the_learned_potential_A": [[0.92, 8.34, 6.83], [3.19, 2.06, 7.08], [1.07, 8.43, 9.54], [3.02, 1.94, 9.78], [1.06, 2.13, 12.77], [3.17, 0.0, 13.02], [1.06, 2.13, 15.48], [3.17, 0.0, 15.72], [1.06, 0.0, 18.64], [3.17, 2.13, 18.89], [1.06, 0.0, 21.35], [3.17, 2.13, 21.59], [1.34, 2.35, 24.47], [3.24, 4.3, 24.77], [0.81, 2.42, 27.21], [3.14, 0.28, 27.95], [0.92, 4.09, 6.83], [3.19, 6.31, 7.08], [1.07, 4.18, 9.54], [3.02, 6.19, 9.78], [1.06, 6.38, 12.77], [3.17, 4.26, 13.02], [1.06, 6.38, 15.48], [3.17, 4.26, 15.72], [1.06, 4.26, 18.64], [3.17, 6.38, 18.89], [1.06, 4.26, 21.35], [3.17, 6.38, 21.59], [1.21, 6.86, 24.54], [3.14, 0.27, 25.26], [1.04, 6.3, 27.23], [3.16, 4.45, 27.58], [5.15, 8.34, 6.83], [7.42, 2.06, 7.08], [5.3, 8.43, 9.54], [7.25, 1.94, 9.78], [5.29, 2.13, 12.77], [7.4, 0.0, 13.02], [5.29, 2.13, 15.48], [7.4, 0.0, 15.72], [5.29, 0.0, 18.64], [7.4, 2.13, 18.89], [5.29, 0.0, 21.35], [7.4, 2.13, 21.59], [5.34, 2.54, 24.38], [7.33, 4.51, 24.74], [5.47, 2.32, 27.19], [7.39, 0.35, 27.58], [5.15, 4.09, 6.83], [7.42, 6.31, 7.08], [5.3, 4.18, 9.54], [7.25, 6.19, 9.78], [5.29, 6.38, 12.77], [7.4, 4.26, 13.02], [5.29, 6.38, 15.48], [7.4, 4.26, 15.72], [5.29, 4.26, 18.64], [7.4, 6.38, 18.89], [5.29, 4.26, 21.35], [7.4, 6.38, 21.59], [5.49, 6.73, 24.43], [7.48, 0.06, 24.79], [5.24, 6.39, 27.2], [7.31, 4.49, 27.42], [0.32, 0.28, 39.25], [7.37, 1.69, 37.38], [0.32, 0.28, 35.48], [7.37, 1.67, 33.57], [0.41, 0.27, 31.62], [7.37, 1.72, 29.89], [3.14, 0.28, 39.25], [1.73, 1.69, 37.38], [3.14, 0.28, 35.48], [1.75, 1.66, 33.56], [3.14, 0.26, 31.37], [1.65, 1.81, 29.49], [5.96, 0.28, 39.25], [4.55, 1.69, 37.38], [5.96, 0.28, 35.48], [4.52, 1.66, 33.56], [5.88, 0.27, 31.63], [4.64, 1.8, 29.51], [0.32, 5.95, 39.25], [7.37, 7.37, 37.38], [0.32, 5.95, 35.48], [7.37, 7.38, 33.57], [0.35, 6.0, 31.69], [7.37, 7.36, 29.77], [3.14, 5.95, 39.25], [1.73, 7.37, 37.38], [3.14, 5.95, 35.48], [1.75, 7.39, 33.55], [3.14, 6.04, 31.63], [1.63, 7.28, 29.46], [5.96, 5.95, 39.25], [4.55, 7.37, 37.38], [5.96, 5.95, 35.48], [4.52, 7.39, 33.55], [5.93, 6.0, 31.69], [4.65, 7.28, 29.47], [0.32, 3.11, 39.25], [7.37, 4.53, 37.38], [0.32, 3.11, 35.48], [7.37, 4.54, 33.6], [0.36, 3.09, 31.73], [7.38, 4.53, 29.93], [3.14, 3.11, 39.25], [1.73, 4.53, 37.38], [3.14, 3.11, 35.48], [1.75, 4.54, 33.57], [3.14, 3.02, 31.64], [1.73, 4.53, 29.85], [5.96, 3.11, 39.25], [4.55, 4.53, 37.38], [5.96, 3.11, 35.48], [4.53, 4.54, 33.57], [5.92, 3.09, 31.73], [4.57, 4.52, 29.85]], "relaxed_positions_A": [[0.92, 8.34, 6.83], [3.19, 2.06, 7.08], [1.07, 8.43, 9.54], [3.02, 1.94, 9.78], [1.06, 2.13, 12.77], [3.17, 0.0, 13.02], [1.06, 2.13, 15.48], [3.17, 0.0, 15.72], [1.06, 0.0, 18.64], [3.17, 2.13, 18.89], [1.06, 0.0, 21.35], [3.17, 2.13, 21.59], [1.4, 2.34, 24.46], [3.24, 4.31, 24.69], [0.78, 2.43, 27.18], [3.15, 0.27, 28.06], [0.92, 4.09, 6.83], [3.19, 6.31, 7.08], [1.07, 4.18, 9.54], [3.02, 6.19, 9.78], [1.06, 6.38, 12.77], [3.17, 4.26, 13.02], [1.06, 6.38, 15.48], [3.17, 4.26, 15.72], [1.06, 4.26, 18.64], [3.17, 6.38, 18.89], [1.06, 4.26, 21.35], [3.17, 6.38, 21.59], [1.2, 6.89, 24.54], [3.14, 0.23, 25.35], [1.0, 6.27, 27.2], [3.16, 4.44, 27.63], [5.15, 8.34, 6.83], [7.42, 2.06, 7.08], [5.3, 8.43, 9.54], [7.25, 1.94, 9.78], [5.29, 2.13, 12.77], [7.4, 0.0, 13.02], [5.29, 2.13, 15.48], [7.4, 0.0, 15.72], [5.29, 0.0, 18.64], [7.4, 2.13, 18.89], [5.29, 0.0, 21.35], [7.4, 2.13, 21.59], [5.31, 2.56, 24.35], [7.33, 4.48, 24.74], [5.45, 2.34, 27.14], [7.37, 0.35, 27.63], [5.15, 4.09, 6.83], [7.42, 6.31, 7.08], [5.3, 4.18, 9.54], [7.25, 6.19, 9.78], [5.29, 6.38, 12.77], [7.4, 4.26, 13.02], [5.29, 6.38, 15.48], [7.4, 4.26, 15.72], [5.29, 4.26, 18.64], [7.4, 6.38, 18.89], [5.29, 4.26, 21.35], [7.4, 6.38, 21.59], [5.53, 6.69, 24.41], [7.47, 0.05, 24.79], [5.26, 6.37, 27.16], [7.29, 4.47, 27.45], [0.32, 0.28, 39.28], [7.37, 1.69, 37.41], [0.32, 0.28, 35.51], [7.37, 1.67, 33.62], [0.44, 0.26, 31.7], [7.36, 1.71, 29.96], [3.14, 0.28, 39.28], [1.73, 1.69, 37.41], [3.14, 0.28, 35.51], [1.75, 1.66, 33.63], [3.12, 0.25, 31.36], [1.61, 1.84, 29.5], [5.96, 0.28, 39.28], [4.55, 1.69, 37.41], [5.96, 0.28, 35.51], [4.53, 1.66, 33.63], [5.84, 0.27, 31.7], [4.67, 1.83, 29.54], [0.32, 5.95, 39.28], [7.37, 7.37, 37.41], [0.32, 5.95, 35.51], [7.37, 7.4, 33.62], [0.35, 6.01, 31.76], [7.36, 7.37, 29.84], [3.14, 5.95, 39.28], [1.73, 7.37, 37.41], [3.14, 5.95, 35.51], [1.75, 7.39, 33.63], [3.14, 6.07, 31.71], [1.59, 7.22, 29.45], [5.96, 5.95, 39.28], [4.55, 7.37, 37.41], [5.96, 5.95, 35.51], [4.52, 7.39, 33.63], [5.93, 6.01, 31.77], [4.68, 7.21, 29.49], [0.32, 3.12, 39.28], [7.37, 4.53, 37.41], [0.32, 3.11, 35.51], [7.37, 4.54, 33.63], [0.36, 3.07, 31.79], [7.37, 4.53, 29.97], [3.14, 3.12, 39.28], [1.73, 4.53, 37.41], [3.14, 3.11, 35.51], [1.76, 4.54, 33.61], [3.14, 2.97, 31.72], [1.74, 4.52, 29.95], [5.96, 3.12, 39.28], [4.55, 4.53, 37.41], [5.96, 3.11, 35.51], [4.53, 4.54, 33.62], [5.92, 3.08, 31.81], [4.56, 4.51, 29.94]], "largest_force_eV_per_A": 0.047}, "notes_on_the_results": {"warnings": ["The Fermi level has reached r²SCAN's own conduction band, whose carriers hold it back, so the barriers are less sure. The edges are read just behind the relaxed atoms."]}, "run_times": ["structure search with the learned potential PET-MAD and D3 (118 atoms): 145 s on 16 vCPUs (AMD EPYC).", "r²SCAN+rVV10 potentials and edges of a bulk crystal in our DFT code (4 atoms): 6 s on 16 vCPUs (AMD EPYC).", "HSE06 band edges of a bulk crystal in our DFT code (4 atoms): 9 s on 16 vCPUs (AMD EPYC).", "r²SCAN+rVV10 relaxation of a slab in our DFT code, 3 runs (54 to 118 atoms): 71 to 360 s each on 16 vCPUs (Intel Xeon).", "r²SCAN+rVV10 single point of a slab in our DFT code, 3 runs (54 to 118 atoms): 141 to 463 s each on 16 vCPUs (Intel Xeon)."]}